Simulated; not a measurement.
{"series": "Zn at the Σ3 (112)[1-10] symmetric tilt boundary of fcc metals", "what_changes": "the host", "about": "These values are gathered from the members' own records, and the series may have further members that aren't given here. A pair of members is compared in the methods that have both. The methods disagree on it if two put it in opposite orders, each by more than any stated margin, and it's otherwise too close to tell if one is within that margin. Signs are counted likewise. A percentage is null where the mean size is within the margin. Agreement between methods doesn't show that they're right.", "quantities": [{"quantity": "segregation energy, in eV: the guest's lowest form at the boundary less its lowest in the bulk, so negative where it's bound", "methods_and_checks": ["r²SCAN relaxations, from a learned potential's search, with the other methods as single points on those structures, scaled to their own lattices. They're at 0 K, with one guest in a small periodic cell. In our tests on 14 cases in metals, twice the area moved the lowest segregation energy by 0.04 eV on average (6% of the mean size, and at most 0.20 eV), and the change in the work of separation by 0.05 eV on average (5% of the mean size, and at most 0.39 eV). Harder searches on other potentials found a form over 0.05 eV lower, in the bulk or at the boundary, in none of 40 random cases, and on the faces in 1 of 40. This sort missed its lab check, of segregation energies in metals. Differences between guests' enthalpies in one metal were off by 0.43 eV, or 139% of their measured size. The median of three of our higher-energy boundaries stood for a polycrystal. Ours is the lowest site's energy at 0 K, while a measurement is made hot, and averages over many sites."], "members": [{"member": "Cu", "r²SCAN": -0.07, "PBEsol": -0.07, "RPBE": -0.06}, {"member": "Rh", "r²SCAN": -0.11, "PBEsol": -0.14, "RPBE": -0.1}, {"member": "Ir", "r²SCAN": -0.16, "PBEsol": -0.15, "RPBE": -0.14}], "agreement": {"margin": 0.05, "all methods": {"on_each_member's_sign": {"agree": 3, "disagree": 0}, "on_each_pair's_order": {"agree": 1, "disagree": 0, "too_close_to_tell": 2}}, "PBEsol against r²SCAN": {"on_each_member's_sign": {"agree": 3, "disagree": 0}, "on_each_pair's_order": {"agree": 1, "disagree": 0, "too_close_to_tell": 2}, "mean_difference": -0.00667, "mean_absolute_difference_as_percent_of_the_mean_size": 11.8, "mean_absolute_difference_in_changes_between_members_as_percent_of_their_mean_size": 44.4}, "RPBE against r²SCAN": {"on_each_member's_sign": {"agree": 3, "disagree": 0}, "on_each_pair's_order": {"agree": 1, "disagree": 0, "too_close_to_tell": 2}, "mean_difference": 0.0133, "mean_absolute_difference_as_percent_of_the_mean_size": 11.8, "mean_absolute_difference_in_changes_between_members_as_percent_of_their_mean_size": 11.1}}}, {"quantity": "change in the ideal work of separation, in eV for each guest, when the boundary is parted into two free faces, with the guest in its lowest form on or just under either face", "methods_and_checks": ["r²SCAN relaxations, from a learned potential's search, with the other methods as single points on those structures, scaled to their own lattices. They're at 0 K, with one guest in a small periodic cell. In our tests on 14 cases in metals, twice the area moved the lowest segregation energy by 0.04 eV on average (6% of the mean size, and at most 0.20 eV), and the change in the work of separation by 0.05 eV on average (5% of the mean size, and at most 0.39 eV). Harder searches on other potentials found a form over 0.05 eV lower, in the bulk or at the boundary, in none of 40 random cases, and on the faces in 1 of 40. This sort passed its lab check, of the sign of a guest's effect on cohesion in metals. Most of those measurements are loose, and the size of the change is unchecked."], "members": [{"member": "Cu", "r²SCAN": -0.23, "PBEsol": -0.24, "RPBE": -0.19}, {"member": "Rh", "r²SCAN": -0.63, "PBEsol": -0.75, "RPBE": -0.63}, {"member": "Ir", "r²SCAN": -1.06, "PBEsol": -1.21, "RPBE": -1.08}], "agreement": {"margin": 0.05, "all methods": {"on_each_member's_sign": {"agree": 3, "disagree": 0}, "on_each_pair's_order": {"agree": 3, "disagree": 0}}, "PBEsol against r²SCAN": {"on_each_member's_sign": {"agree": 3, "disagree": 0}, "on_each_pair's_order": {"agree": 3, "disagree": 0}, "mean_difference": -0.0933, "mean_absolute_difference_as_percent_of_the_mean_size": 14.6, "mean_absolute_difference_in_changes_between_members_as_percent_of_their_mean_size": 16.9}, "RPBE against r²SCAN": {"on_each_member's_sign": {"agree": 3, "disagree": 0}, "on_each_pair's_order": {"agree": 3, "disagree": 0}, "mean_difference": 0.00667, "mean_absolute_difference_as_percent_of_the_mean_size": 3.1, "mean_absolute_difference_in_changes_between_members_as_percent_of_their_mean_size": 7.2}}}]}